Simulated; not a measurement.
{"property": "energy of slip along a plane", "host": "SiC", "host_structure": "zinc-blende", "slip": "slip by 1/2[1 1 0] on (0 0 1)", "series": ["The slip by 1/2[1 1 0] on (0 0 1) in zinc-blende crystals", "Slip in zinc-blende SiC"], "definition": "It's the generalised stacking-fault energy: the excess over the perfect crystal, for each unit of area, as the crystal above a plane slips on that below. Its highest value is the unstable fault energy, and isn't a dislocation's Peierls barrier. On the straight path the atoms and the cell relax only along the normal. Its second half mirrors its first. On the free path they also relax sideways, at right angles to the vector. No atom relaxes along the vector, and the plane keeps its smallest cell, so a lower route may exist. Where the plane has unlike gaps between its layers of atoms, the curve is for one of them, which the structure shows.", "method": "r²SCAN in our DFT code, with plane waves and PAW, in a leaning periodic cell of 20 atoms with no vacuum, and one slip plane in its 22 Å. The learned potential PET-MAD mapped 121 shifts, up to 1.1 Å to either side of the straight path. Its lowest route gave the free path's starts. The plane waves faded out smoothly about a cutoff of 390 eV, with Gaussian smearing of 0.05 eV, and energies are taken to zero width. It was relaxed on 9×9×1 (generalised) k-points, and its energy is on 15×15×1 (generalised). Our DFT code's search for lower electronic states ran on each final structure, and included magnetic ones. HSE06, PBEsol and LDA repeated the highest points as single points on r²SCAN's structures, at 390, 390 and 390 eV. The structures were scaled by 1.000 for PBEsol and 0.994 for LDA, which brings the pure host to that functional's own volume. HSE06 took the coarser mesh, and its energies add r²SCAN's change from that to the finer one. As one of a random few per cent, r²SCAN's single points were repeated in VASP 6.6.1, at 520 eV and from our DFT code's moments, on the coarser mesh and with our DFT code's change to the finer one added. There is no spin–orbit coupling, and no vibration or temperature. Neighbours are listed out to 2.30 Å, or to 1.22 times the nearest one's distance if that is more.", "known_errors": "The energy of slip hasn't been checked against measurements. Cells half as long again moved six curves' tops by 0.3% on average. A search on a wider grid, with about four times the points, found no lower unbroken path for any of 20 curves drawn at random.", "geometry_r2SCAN": {"vector_in_the_printed_cells_ang": [0.0, 3.08, 0.0], "its_length_ang": 3.08, "gap_between_the_atomic_planes_ang": 1.089}, "straight_path": {"highest_energy_mJ_per_m2": {"r2SCAN": 7641, "HSE06": 7872, "PBEsol": 6811, "LDA": 7062, "r2SCAN in VASP": 7670}, "agreement": "The methods agree on the sign. They span 1.06e+03, or 14% of their mean size.", "its_share_of_the_vector": 0.5, "steepest_slope_r2SCAN_GPa": 84.2, "curve_r2SCAN": {"share_of_the_vector": [0.083, 0.167, 0.25, 0.333, 0.417, 0.5], "energy_mJ_per_m2": [401, 1578, 3397, 5508, 7093, 7641], "restoring_stress_GPa": [31.13, 59.71, 79.97, 77.1, 43.52, 0.0], "expansion_along_the_normal_ang": [0.01, 0.04, 0.08, 0.17, 0.27, 0.31], "gap_on_the_mesh_eV": [1.76, 1.46, 0.82, 0.0, 0.0, 0.0], "shortest_distance_across_the_plane_ang": ["C–Si 1.90", "C–Si 1.95", "C–Si 2.03", "C–Si 2.16", "C–Si 2.34", "C–Si 2.51"]}, "at_the_highest_point_r2SCAN": {"on_the_coarser_mesh_mJ_per_m2": 7644, "nearest_inequivalent_atoms": [{"element": "C", "height_ang": -2.85, "neighbours_ang": "2 Si at 1.885, 2 Si at 1.898", "bader_charge_e": -2.85}, {"element": "Si", "height_ang": -1.74, "neighbours_ang": "4 C at 1.900", "bader_charge_e": 2.84}, {"element": "C", "height_ang": -0.62, "neighbours_ang": "2 Si at 1.902", "bader_charge_e": -2.04}, {"element": "Si", "height_ang": 0.62, "neighbours_ang": "2 C at 1.948", "bader_charge_e": 1.92}, {"element": "C", "height_ang": 1.82, "neighbours_ang": "2 Si at 1.891, 2 Si at 1.948", "bader_charge_e": -2.74}, {"element": "Si", "height_ang": 2.91, "neighbours_ang": "2 C at 1.885, 2 C at 1.891", "bader_charge_e": 2.87}], "cell_ang": [[3.08, 0.0, 0.0], [0.0, 3.08, 0.0], [0.0, -1.54, 22.094]], "atoms_ang": ["Si 1.540 1.540 0.391", "C 1.540 0.000 1.480", "Si 0.000 0.000 2.569", "C 0.000 1.540 3.658", "Si 1.540 1.540 4.748", "C 1.540 0.000 5.836", "Si 0.000 0.000 6.927", "C 0.000 1.540 8.014", "Si 1.540 1.540 9.123", "C 1.540 0.000 10.239", "Si 0.000 1.540 11.485", "C 0.000 0.000 12.677", "Si 1.540 0.000 13.775", "C 1.540 1.540 14.862", "Si 0.000 1.540 15.951", "C 0.000 0.000 17.039", "Si 1.540 0.000 18.129", "C 1.540 1.540 19.217", "Si 0.000 1.540 20.307", "C 0.000 0.000 21.396"]}}, "free_path": "It leapt 1.5 Å sideways between two points, past a ridge that wasn't calculated, so it gives no barrier.", "perfect_crystal_r2SCAN": {"space_group": "F-43m (216)", "unstrained_cell_to_which_the_indices_refer": {"a_ang": 4.356, "b_ang": 4.356, "c_ang": 4.356, "alpha": 90.0, "beta": 90.0, "gamma": 90.0}, "bulk_modulus_at_fixed_shape_and_sites_GPa": 227, "unstrained_gap_eV": 1.72, "atoms": [{"element": "Si", "neighbours_ang": "4 C at 1.886", "bader_charge_e": 2.89}, {"element": "C", "neighbours_ang": "4 Si at 1.886", "bader_charge_e": -2.89}]}, "notes_on_the_results": {"doubts": ["In HSE06 our DFT code warned of excitonic_instability. That is a numerical caution on a cell with little or no gap, and not a finding."]}, "run_times": ["r²SCAN relaxation of the perfect crystal, in our DFT code (2 atoms): 8 s on 8 vCPUs (AMD EPYC).", "a search of paths of slip on the learned potential PET-MAD (12 atoms): 19 s on 16 vCPUs (AMD EPYC).", "r²SCAN single points of the perfect crystal, in our DFT code (20 atoms): 29 s on 8 vCPUs (Intel Xeon).", "r²SCAN relaxations and single points along a slip, in our DFT code, 3 runs (20 atoms): 241 to 1,211 s each on 16 vCPUs (Intel Xeon, Intel Xeon 6975P-C).", "HSE06 single points on r²SCAN's structures, in our DFT code (20 atoms): 355 s on 16 vCPUs (AMD EPYC).", "PBEsol search for the perfect crystal's volume, in our DFT code (2 atoms): 3 s on 8 vCPUs (AMD EPYC).", "PBEsol single points on r²SCAN's structures, in our DFT code (20 atoms): 75 s on 16 vCPUs (AMD EPYC 9755).", "LDA search for the perfect crystal's volume, in our DFT code (2 atoms): 4 s on 8 vCPUs (AMD EPYC).", "LDA single points on r²SCAN's structures, in our DFT code (20 atoms): 72 s on 16 vCPUs (Intel Xeon Platinum 8488C)."]}